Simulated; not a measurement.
{"material": "P4/mbm Nb₃B₂(100) on Pm-3m CsBr(110)", "family": "metals on semiconductors and insulators", "design": {"substrate": "CsBr", "film": "Nb3B2", "fit": 1}, "method": "One abrupt interface between two stoichiometric slabs in vacuum, at 0 K, with the film strained to the substrate. Each crystal was relaxed beforehand in r²SCAN+rVV10 in VASP. The learned potential PET-MAD ranked its faces and endings, and with D3 chose the arrangement, and but for a ferromagnet set the film's thinning and inner displacements and each slab's far face, which DFT holds as they are. r²SCAN+rVV10 in our DFT code (PAW, 480 eV, dipole correction) relaxed up to 6 Å on each side of the interface, and the same atoms of each slab alone, for up to three pairs of endings. The values are those of the pair with the highest work of separation less what its two cuts cost in the potential. Band edges are those of the unstrained bulk crystals in HSE06, plus any spin–orbit shift from r²SCAN in VASP, lined up by the atoms' potentials in each slab's middle, and followed to the interface along any field there.", "check_against_measurements": {"summary": "The barriers were compared with published measurements on 249 pairs, whatever face was measured and with a pair's two barriers related by its measured gap, and were 0.45 eV off for electrons and 0.53 for holes (root mean square), with the largest misses on wide gaps. Their differences between two substrates under one metal beat predicting none, though for electrons only narrowly without the gaps of over 5 eV, but those between two metals on one substrate didn't: they were 0.44 eV off against 0.38, though 70% of those measured at 0.2 eV or more had the right sign. The works were compared with those of 62 pairs, mostly from liquid drops on ceramics or glass and then raised by 28% (the median by which the solid metals' calculated surface energies exceed their liquids' measured surface tensions), and were 0.76 J/m² too high on average, most of all on nitrides, SiC and diamond, and their differences were worse than predicting none (1.04 against 0.54 J/m²). The dipole is unchecked. Where two metals' barriers were calculated to differ by 0.65 eV or more, the measured difference was typically a third of that, so a ranking of metals is the calculation's, and may not hold in real contacts. The 25 electron barriers that were calculated at 0.6 eV or less, with 1.5 eV or more for holes, were 0.5 eV too low on average. About a fifth of the library was added after this comparison: most of its magnets, ordered alloys and semimetals, every crystal of over 24 atoms, and those with Pr, Nd or a noble gas. Eleven electron barriers with those metals, seven of them Cr's, were then 0.77 eV off, or 0.43 without Cr on BN, which was 2.2 eV too low. Three more were stopped unfinished.", "properties": {"electron barrier": {"bar": "missed, with an error in a change of substrate of 0.63 eV, against a bar of 0.40 and 1.31 for predicting no change", "least_change_taken_as_resolved": "0.65 eV"}, "hole barrier": {"bar": "missed, with an error in a change of substrate of 0.80 eV, against a bar of 0.40 and 1.71 for predicting no change", "least_change_taken_as_resolved": "0.8 eV"}}, "failed": {"a barrier's change between two metals on one substrate": "an error of 0.44 eV, against a bar of 0.40 and 0.38 for predicting no change", "work of separation": "an error in a change of 1.04 J/m², against a bar of 0.45 and 0.54 for predicting no change"}}, "known_limit": "Against measurements of liquid metals on crystals with a gap, this method's works of separation did worse than predicting no change. They are those of ideal, clean faces, and can be many times the measured ones, above all on diamond, SiC and nitrides. Where a line on other endings gives only their values, their warnings weren't printed. Such an ending may have a field, charge in its bands, next to no gap or rearranged atoms, as about half of those in a test of junctions did.", "warnings": ["Nothing tests whether the two crystals would react, or whether this interface could be grown. Other faces, endings or oxygen contents can give very different values."], "substrate": {"formula": "CsBr", "space_group": "Pm-3m", "lattice_lengths_A": [4.271, 4.271, 4.271], "face": "(110)", "cells_in_the_ending": 1, "outer_planes_before_relaxing": "CsBr, CsBr at 3.0 Å", "hse06_gap_eV": 5.57, "spin_orbit_coupling_included": true, "bare_ionisation_energy_eV": 6.08, "bare_electron_affinity_eV": 0.51}, "film": {"formula": "Nb3B2", "space_group": "P4/mbm", "lattice_lengths_A": [6.195, 6.195, 3.289], "face": "(100)", "cells_in_the_ending": 1, "outer_planes_before_relaxing": "Nb, B at 0.5 Å, Nb at 1.1 Å, B at 1.8 Å", "bare_work_function_eV": 3.95}, "fit": "4 cells of Nb₃B₂(100) on 3 of CsBr(110), with [010] along [1-10], in 77.4 Å² and 116 atoms; the film is strained by −2.5% and −2.6% in the plane and +1.4% along its normal", "values": {"electron_barrier_eV": 1.3, "hole_barrier_eV": 4.26, "work_of_separation_J_per_m2": 0.93, "shortest_distance_across_A": 2.76, "interface_dipole_eV": 2.13}, "standard_errors": {}, "definitions": {"electron_barrier_eV": "The substrate's conduction edge less the Fermi level.", "hole_barrier_eV": "The Fermi level less the substrate's valence edge.", "work_of_separation_J_per_m2": "The energy to part the interface into two relaxed slabs, with the film still strained.", "shortest_distance_across_A": "The shortest distance between an atom of the substrate and one of the film.", "interface_dipole_eV": "How far joining raises the film's levels against the substrate's, from where a common vacuum level puts them."}, "search": ["the learned potential PET-MAD, with D3's dispersion, relaxed 30 placings of 3 pairs of endings, and has a work of separation of 0.89 J/m² for this one", "CsBr ends, before relaxing and in one cell of its face, in CsBr, CsBr at 3.0 Å", "Nb₃B₂ ends, before relaxing and in one cell of its face, in Nb, B at 0.5 Å, Nb at 1.1 Å, B at 1.8 Å"], "other_endings": ["in the same DFT with Nb₃B₂ ending in Nb, B at 0.7 Å, Nb at 1.1 Å, Nb at 2.0 Å, which ranks 0.23 J/m² behind: electron barrier 1.32 eV, hole barrier 4.25 eV, dipole +1.62 eV and work of separation 1.06 J/m²", "in the same DFT with Nb₃B₂ ending in B, Nb at 0.5 Å, Nb at 1.3 Å, B at 1.8 Å, which ranks 0.47 J/m² behind: electron barrier 1.66 eV, hole barrier 3.91 eV, dipole +2.36 eV and work of separation 0.80 J/m²"], "bonding": "shortest distance across 2.76 Å (Nb–Br, the film's atom first); contacts within 1.17 times their covalent radii and 0.7 Å of both atoms' shortest: Nb–Br 5.2 per nm² at 2.76–2.90 Å, B–Cs 3.9 per nm² at 3.49–3.50 Å, Nb–Cs 3.9 per nm² at 3.70–3.79 Å", "structure": {"cell_A": [[0.0, 6.04, 0.0], [-12.813, 0.0, 0.0], [0.0, 0.0, 43.2]], "symbols": "Cs Br Cs Br Cs Br Cs Br Cs Br Cs Br Cs Br Cs Br Cs Br Cs Br Cs Br Cs Br Cs Br Cs Br Cs Br Cs Br Cs Br Cs Br Nb B Nb B Nb Nb B Nb B Nb Nb B Nb B Nb Nb B Nb B Nb Nb B Nb B Nb Nb B Nb B Nb Nb B Nb B Nb Nb B Nb B Nb Nb B Nb B Nb Nb B Nb B Nb Nb B Nb B Nb Nb B Nb B Nb Nb B Nb B Nb Nb B Nb B Nb Nb B Nb B Nb Nb B Nb B Nb", "substrate_atoms": 36, "positions_from_the_learned_potential_A": [[-8.54, 3.02, 7.04], [-6.41, 6.04, 7.02], [-8.53, 0.01, 10.05], [-6.42, 3.02, 10.04], [-8.54, 3.02, 13.08], [-6.41, 0.0, 13.08], [-8.54, 0.0, 16.1], [-6.41, 3.02, 16.1], [-8.55, 3.02, 19.05], [-6.41, 0.01, 19.29], [-8.61, 0.03, 22.16], [-6.42, 3.11, 22.45], [-4.27, 3.02, 7.04], [-2.14, 6.04, 7.02], [-4.26, 0.01, 10.05], [-2.14, 3.02, 10.04], [-4.27, 3.02, 13.08], [-2.14, 0.0, 13.08], [-4.27, 0.0, 16.1], [-2.14, 3.02, 16.1], [-4.26, 3.03, 19.05], [-2.16, 6.03, 19.16], [-4.21, 0.03, 22.16], [-2.07, 2.98, 22.09], [-12.81, 3.02, 7.04], [-10.68, 6.04, 7.02], [-12.8, 0.01, 10.05], [-10.69, 3.02, 10.04], [0.0, 3.02, 13.08], [-10.68, 0.0, 13.08], [0.0, 0.0, 16.1], [-10.68, 3.02, 16.1], [-12.81, 3.02, 19.02], [-10.66, 6.04, 19.16], [-12.81, 6.02, 22.04], [-10.75, 2.99, 22.09], [-1.61, 5.84, 36.18], [-0.01, 4.36, 35.66], [-0.01, 1.92, 35.35], [-0.01, 5.65, 34.47], [-1.61, 3.85, 34.03], [-1.61, 0.84, 33.18], [-0.01, 2.55, 32.72], [-0.01, 4.94, 32.06], [-0.01, 1.27, 31.42], [-1.61, 3.0, 30.96], [-1.61, 6.02, 30.06], [-0.01, 4.29, 29.59], [-0.01, 1.92, 28.95], [-0.01, 5.58, 28.29], [-1.61, 3.85, 27.82], [-1.61, 0.84, 26.97], [-0.01, 2.62, 26.5], [-0.01, 4.94, 25.68], [-0.01, 1.33, 25.31], [-1.64, 2.87, 24.79], [-4.82, 5.84, 36.18], [-3.22, 4.36, 35.66], [-3.21, 1.92, 35.35], [-3.22, 5.65, 34.47], [-4.82, 3.85, 34.03], [-4.82, 0.84, 33.18], [-3.22, 2.55, 32.72], [-3.22, 4.94, 32.06], [-3.21, 1.27, 31.42], [-4.82, 3.0, 30.96], [-4.82, 6.02, 30.06], [-3.21, 4.29, 29.6], [-3.21, 1.92, 28.95], [-3.21, 5.57, 28.29], [-4.81, 3.85, 27.84], [-4.81, 0.83, 26.99], [-3.22, 2.62, 26.52], [-3.22, 4.94, 25.7], [-3.23, 1.33, 25.33], [-4.85, 2.85, 24.83], [-8.02, 5.84, 36.18], [-6.42, 4.36, 35.66], [-6.42, 1.92, 35.35], [-6.42, 5.65, 34.47], [-8.02, 3.85, 34.03], [-8.02, 0.84, 33.18], [-6.42, 2.55, 32.72], [-6.42, 4.94, 32.06], [-6.42, 1.27, 31.42], [-8.02, 3.0, 30.96], [-8.02, 6.02, 30.06], [-6.42, 4.29, 29.6], [-6.42, 1.92, 28.96], [-6.42, 5.57, 28.3], [-8.02, 3.85, 27.84], [-8.02, 0.83, 26.99], [-6.42, 2.61, 26.55], [-6.42, 4.95, 25.71], [-6.42, 1.31, 25.38], [-7.98, 2.85, 24.83], [-11.22, 5.84, 36.18], [-9.62, 4.36, 35.66], [-9.62, 1.92, 35.35], [-9.62, 5.65, 34.47], [-11.22, 3.85, 34.03], [-11.22, 0.84, 33.18], [-9.62, 2.55, 32.72], [-9.62, 4.94, 32.06], [-9.62, 1.27, 31.42], [-11.22, 3.0, 30.96], [-11.22, 6.02, 30.06], [-9.62, 4.29, 29.6], [-9.63, 1.92, 28.95], [-9.62, 5.57, 28.29], [-11.22, 3.85, 27.82], [-11.22, 0.84, 26.97], [-9.62, 2.61, 26.52], [-9.61, 4.94, 25.7], [-9.6, 1.33, 25.33], [-11.2, 2.87, 24.79]], "relaxed_positions_A": [[-8.54, 3.02, 7.04], [-6.41, 6.04, 7.02], [-8.53, 0.01, 10.05], [-6.42, 3.02, 10.04], [-8.54, 3.02, 13.08], [-6.41, 0.0, 13.08], [-8.54, 0.0, 16.1], [-6.41, 3.02, 16.1], [-8.54, 3.03, 19.13], [-6.41, 0.03, 19.2], [-8.62, 0.05, 22.22], [-6.41, 3.21, 22.42], [-4.27, 3.02, 7.04], [-2.14, 6.04, 7.02], [-4.26, 0.01, 10.05], [-2.14, 3.02, 10.04], [-4.27, 3.02, 13.08], [-2.14, 0.0, 13.08], [-4.27, 0.0, 16.1], [-2.14, 3.02, 16.1], [-4.27, 3.03, 19.13], [-2.16, 6.03, 19.1], [-4.2, 0.04, 22.22], [-2.06, 2.98, 22.03], [-12.81, 3.02, 7.04], [-10.68, 6.04, 7.02], [-12.8, 0.01, 10.05], [-10.69, 3.02, 10.04], [0.0, 3.02, 13.08], [-10.68, 0.0, 13.08], [0.0, 0.0, 16.1], [-10.68, 3.02, 16.1], [-12.81, 3.01, 19.06], [-10.66, 6.04, 19.1], [-12.82, 5.99, 22.11], [-10.76, 2.99, 22.04], [-1.61, 5.84, 36.18], [-0.01, 4.35, 35.66], [-0.01, 1.92, 35.36], [-0.01, 5.64, 34.48], [-1.61, 3.84, 34.04], [-1.61, 0.83, 33.19], [-0.01, 2.55, 32.73], [-0.01, 4.93, 32.07], [-0.01, 1.26, 31.42], [-1.61, 2.99, 30.97], [-1.61, 6.01, 30.07], [-0.01, 4.29, 29.58], [-0.01, 1.91, 28.94], [-0.01, 5.57, 28.28], [-1.61, 3.86, 27.81], [-1.61, 0.81, 26.95], [-0.01, 2.63, 26.5], [-0.01, 4.94, 25.66], [-0.01, 1.35, 25.31], [-1.64, 2.82, 24.76], [-4.82, 5.84, 36.18], [-3.21, 4.35, 35.66], [-3.21, 1.92, 35.36], [-3.21, 5.64, 34.48], [-4.81, 3.84, 34.04], [-4.81, 0.83, 33.19], [-3.21, 2.55, 32.73], [-3.21, 4.93, 32.07], [-3.21, 1.26, 31.42], [-4.82, 2.99, 30.97], [-4.82, 6.01, 30.07], [-3.21, 4.28, 29.59], [-3.21, 1.91, 28.95], [-3.21, 5.56, 28.28], [-4.81, 3.86, 27.82], [-4.81, 0.8, 26.97], [-3.21, 2.62, 26.53], [-3.2, 4.94, 25.69], [-3.24, 1.34, 25.33], [-4.85, 2.83, 24.83], [-8.02, 5.84, 36.18], [-6.42, 4.35, 35.66], [-6.42, 1.92, 35.36], [-6.42, 5.64, 34.48], [-8.02, 3.84, 34.04], [-8.02, 0.83, 33.19], [-6.42, 2.55, 32.73], [-6.42, 4.93, 32.07], [-6.42, 1.26, 31.42], [-8.02, 2.99, 30.97], [-8.02, 6.01, 30.07], [-6.42, 4.28, 29.59], [-6.42, 1.91, 28.96], [-6.42, 5.56, 28.28], [-8.02, 3.86, 27.82], [-8.02, 0.8, 26.97], [-6.42, 2.61, 26.56], [-6.42, 4.95, 25.71], [-6.42, 1.32, 25.36], [-7.98, 2.83, 24.83], [-11.22, 5.84, 36.18], [-9.62, 4.35, 35.66], [-9.62, 1.92, 35.36], [-9.62, 5.64, 34.48], [-11.22, 3.84, 34.04], [-11.22, 0.83, 33.19], [-9.62, 2.55, 32.73], [-9.62, 4.93, 32.07], [-9.62, 1.26, 31.42], [-11.22, 2.99, 30.97], [-11.22, 6.01, 30.07], [-9.62, 4.28, 29.59], [-9.62, 1.91, 28.95], [-9.62, 5.56, 28.28], [-11.22, 3.86, 27.81], [-11.22, 0.81, 26.95], [-9.62, 2.62, 26.53], [-9.63, 4.94, 25.69], [-9.6, 1.34, 25.33], [-11.19, 2.82, 24.76]], "largest_force_eV_per_A": 0.038}, "run_times": ["structure search with the learned potential PET-MAD and D3 (116 atoms): 157 s on 16 vCPUs (Intel Xeon).", "r²SCAN+rVV10 potentials and edges of a bulk crystal in our DFT code (2 atoms): 4 s on 16 vCPUs (Intel Xeon).", "HSE06 band edges of a bulk crystal in our DFT code (2 atoms): 6 s on 16 vCPUs (AMD EPYC).", "r²SCAN+rVV10 relaxation of a slab in our DFT code, 7 runs (36 to 116 atoms): 22 to 497 s each on 16 vCPUs (AMD EPYC, Intel Xeon).", "r²SCAN+rVV10 single point of a slab in our DFT code, 7 runs (36 to 116 atoms): 28 to 372 s each on 16 vCPUs (AMD EPYC, Intel Xeon)."]}